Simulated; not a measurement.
{"series": "Adsorption of single atoms on bare NiSi(010), in the setting Pnma, whose b is the shortest axis", "what_changes": "the element", "about": "These values are gathered from the members' own records, and the series may have further members that aren't given here. A pair of members is compared in the methods that have both. The methods disagree on it if two put it in opposite orders, each by more than any stated margin, and it's otherwise too close to tell if one is within that margin. Signs are counted likewise. A percentage is null where the mean size is within the margin. Agreement between methods doesn't show that they're right.", "quantities": [{"quantity": "adsorption energy, in eV", "methods_and_checks": ["Plane-wave PAW DFT, with one adsorbate in a periodic slab's cell. A learned potential proposed the poses, r²SCAN+rVV10 relaxed the best, and the other functionals took its lowest structure, which they relaxed again on metals and left as it was elsewhere, so another form may be lower in them. Each value is for the lowest structure found in which the adsorbate stays whole, counted from the clean slab and the free adsorbate, and is negative for binding. A member that reacted in every start, or in effect in its lowest structure, is missing. Reactions weren't searched for and no barrier was calculated, so a member with no remark on a lower product may be only metastable too. Members can also differ in their cell, as each one's coverage shows, and unlike surfaces in their slab's thickness and in how fully they're ended."], "members": [{"member": "H", "note": "0.9 per nm²; H bonded to the surface's Si at 1.50 Å; counted from a metastable form of the clean slab; its class is unchecked against measurements; its own record has a doubt", "r²SCAN+rVV10": -3.01, "rev-vdW-DF2": -2.95, "vdW-DF2": -2.87, "RPBE": -2.77}, {"member": "N", "note": "0.9 per nm²; N bonded to the surface's Si at 1.73 Å; counted from a metastable form of the clean slab; its class is unchecked against measurements", "r²SCAN+rVV10": -5.95, "rev-vdW-DF2": -6.22, "vdW-DF2": -5.8, "RPBE": -5.46}, {"member": "O", "note": "0.9 per nm²; O bonded to the surface's Si at 1.70 Å, with 2 Ni–Si bonds of the slab opened; counted from a metastable form of the clean slab; its class is unchecked against measurements; its own record has a doubt", "r²SCAN+rVV10": -6.55, "rev-vdW-DF2": -6.74, "vdW-DF2": -6.37, "RPBE": -5.95}, {"member": "F", "note": "0.9 per nm²; F bonded to the surface's Si at 1.61 Å; counted from a metastable form of the clean slab; its class is unchecked against measurements; its own record has a doubt", "r²SCAN+rVV10": -5.57, "rev-vdW-DF2": -5.59, "vdW-DF2": -5.23, "RPBE": -5.21}, {"member": "S", "note": "0.9 per nm²; S bonded to the surface's Si at 2.21 Å, with 4 Ni–Si bonds of the slab opened; counted from a metastable form of the clean slab; its class is unchecked against measurements", "r²SCAN+rVV10": -5.24, "rev-vdW-DF2": -5.17, "vdW-DF2": -4.34, "RPBE": -4.43}, {"member": "Cl", "note": "0.9 per nm²; Cl bonded to the surface's Si at 2.09 Å; counted from a metastable form of the clean slab; its class is unchecked against measurements; its own record has a doubt", "r²SCAN+rVV10": -3.91, "rev-vdW-DF2": -3.75, "vdW-DF2": -3.26, "RPBE": -3.43}, {"member": "Br", "note": "0.9 per nm²; Br bonded to the surface's Si at 2.27 Å; counted from a metastable form of the clean slab; its class is unchecked against measurements; its own record has a doubt", "r²SCAN+rVV10": -3.41, "rev-vdW-DF2": -3.23, "vdW-DF2": -2.77, "RPBE": -2.87}], "agreement": {"margin": 0.05, "all methods": {"on_each_member's_sign": {"agree": 7, "disagree": 0}, "on_each_pair's_order": {"agree": 20, "disagree": 1}}, "rev-vdW-DF2 against r²SCAN+rVV10": {"on_each_member's_sign": {"agree": 7, "disagree": 0}, "on_each_pair's_order": {"agree": 21, "disagree": 0}, "mean_difference": -0.00143, "mean_absolute_difference_as_percent_of_the_mean_size": 2.8, "mean_absolute_difference_in_changes_between_members_as_percent_of_their_mean_size": 12.3}, "vdW-DF2 against r²SCAN+rVV10": {"on_each_member's_sign": {"agree": 7, "disagree": 0}, "on_each_pair's_order": {"agree": 20, "disagree": 1}, "mean_difference": 0.429, "mean_absolute_difference_as_percent_of_the_mean_size": 8.9, "mean_absolute_difference_in_changes_between_members_as_percent_of_their_mean_size": 21.5}, "RPBE against r²SCAN+rVV10": {"on_each_member's_sign": {"agree": 7, "disagree": 0}, "on_each_pair's_order": {"agree": 21, "disagree": 0}, "mean_difference": 0.503, "mean_absolute_difference_as_percent_of_the_mean_size": 10.5, "mean_absolute_difference_in_changes_between_members_as_percent_of_their_mean_size": 13.0}}}]}